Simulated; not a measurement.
{"series": "Paramagnetic pairs with Si on a site of La in hexagonal La₂O₃, at the charge 0", "what_changes": "its partner (a small v is a vacancy)", "about": "These values are gathered from the members' own records, and the series may have further members that aren't given here. A pair of members is compared in the methods that have both. The methods disagree on it if two put it in opposite orders, each by more than any stated margin, and it's otherwise too close to tell if one is within that margin. Signs are counted likewise. A percentage is null where the mean size is within the margin. Agreement between methods doesn't show that they're right.", "quantities": [{"quantity": "the principal hyperfine coupling of ¹³⁹La, for the shell and along the axis where it's largest in HSE06, in MHz", "methods_and_checks": ["These are calculated by DFT in VASP, in HSE06, a dielectric-dependent PBE0, r²SCAN and PBEsol, all at HSE06's static structure, with no spin–orbit coupling. Even in the hybrids, a small isotropic part can be off by tens of per cent or more for that reason, as each record's tests on radicals show. Each cell has one k-point. For the same spin density a coupling goes as 1/S. Against measured couplings, HSE06's median error in size was 7% for nuclei other than transition-metal guests' own, which passed our check, and 39% for those, which missed it: d³ and d⁵ ions were too small, and the d⁷ and d⁸ ions of Co, Ni and Cu too large."], "members": [{"member": "O_i, S = 1/2", "note": "never the lowest charge", "HSE06": 132.0, "DD-PBE0": 132.0, "r²SCAN": 148.0, "PBEsol": 126.0}, {"member": "Y_La, S = 1/2", "note": "never the lowest charge", "HSE06": 46.6, "DD-PBE0": 46.5, "r²SCAN": 51.2, "PBEsol": 49.3}, {"member": "v_O, S = 1/2", "note": "on site 2 of O's 2 kinds (4 La at a mean 2.39 Å in the crystal); never the lowest charge", "HSE06": 211.0, "DD-PBE0": 209.0, "r²SCAN": 205.0}]}, {"quantity": "the principal hyperfine coupling of ¹⁷O, for the shell and along the axis where it's largest in HSE06, in MHz", "methods_and_checks": ["These are calculated by DFT in VASP, in HSE06, a dielectric-dependent PBE0, r²SCAN and PBEsol, all at HSE06's static structure, with no spin–orbit coupling. Even in the hybrids, a small isotropic part can be off by tens of per cent or more for that reason, as each record's tests on radicals show. Each cell has one k-point. For the same spin density a coupling goes as 1/S. Against measured couplings, HSE06's median error in size was 7% for nuclei other than transition-metal guests' own, which passed our check, and 39% for those, which missed it: d³ and d⁵ ions were too small, and the d⁷ and d⁸ ions of Co, Ni and Cu too large."], "members": [{"member": "O_i, S = 1/2", "note": "never the lowest charge", "HSE06": -257.0, "DD-PBE0": -252.0, "r²SCAN": -267.0, "PBEsol": -200.0}, {"member": "Y_La, S = 1/2", "note": "never the lowest charge", "HSE06": -13.9, "DD-PBE0": -13.8, "r²SCAN": -16.3, "PBEsol": -9.08}, {"member": "v_O, S = 1/2", "note": "on site 2 of O's 2 kinds (4 La at a mean 2.39 Å in the crystal); never the lowest charge", "HSE06": -9.85, "DD-PBE0": -9.78, "r²SCAN": -11.9, "PBEsol": -6.26}], "agreement": {"margin": 1.0, "all methods": {"on_each_member's_sign": {"agree": 3, "disagree": 0}, "on_each_pair's_order": {"agree": 3, "disagree": 0}}, "DD-PBE0 against HSE06": {"on_each_member's_sign": {"agree": 3, "disagree": 0}, "on_each_pair's_order": {"agree": 3, "disagree": 0}, "mean_difference": 1.72, "mean_absolute_difference_as_percent_of_the_mean_size": 1.8, "mean_absolute_difference_in_changes_between_members_as_percent_of_their_mean_size": 2.0}, "r²SCAN against HSE06": {"on_each_member's_sign": {"agree": 3, "disagree": 0}, "on_each_pair's_order": {"agree": 3, "disagree": 0}, "mean_difference": -4.82, "mean_absolute_difference_as_percent_of_the_mean_size": 5.1, "mean_absolute_difference_in_changes_between_members_as_percent_of_their_mean_size": 3.2}, "PBEsol against HSE06": {"on_each_member's_sign": {"agree": 3, "disagree": 0}, "on_each_pair's_order": {"agree": 3, "disagree": 0}, "mean_difference": 21.8, "mean_absolute_difference_as_percent_of_the_mean_size": 23.3, "mean_absolute_difference_in_changes_between_members_as_percent_of_their_mean_size": 21.6}}}]}